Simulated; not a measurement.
{"material": "P4₁2₁2 TeO₂(110) on Pmn2₁ Ag₃PSe₄(010)", "family": "junctions of semiconductors and insulators", "design": {"substrate": "Ag3PSe4", "film": "TeO2", "fit": 1}, "method": "One abrupt interface between two stoichiometric slabs in vacuum, at 0 K, with the film strained to the substrate. Indices are on the axes of each space group's standard setting. Each crystal was relaxed beforehand in r²SCAN+rVV10 in VASP. The learned potential PET-MAD ranked its faces and endings, and with D3 chose the arrangement, and but for magnetic metals and some other magnets set the film's thinning and inner displacements and each slab's far face, which DFT holds as they are. r²SCAN+rVV10 in our DFT code (PAW, 480 eV, dipole correction) relaxed up to 6 Å on each side of the interface, and the same atoms of each slab alone, for up to three pairs of endings. The values are those of the pair with the highest work of separation less the cost of its two cuts, which is the potential's less what the bare slabs gain in DFT. Band edges are those of the unstrained bulk crystals in HSE06, plus any spin–orbit shift from r²SCAN in VASP, lined up by the atoms' potentials in each slab's middle, and followed to the interface along any field there.", "check_against_measurements": {"summary": "The valence offsets were compared with published measurements on 103 pairs, whatever face was measured, and the conduction offsets on 40, many of them derived from measured gaps. They were 0.91 and 0.93 eV off (root mean square). Half of the valence offsets were within 0.38 eV, but 19 missed by over 1 eV, and the worst by 3.9 eV. Sorted afterwards, those with a face that is said to be made neutral by a partly filled plane, or with a warning of a field, did no better than predicting no change, and those with a gap of over 6 eV were about 1.2 eV off. The work and the dipole are unchecked. About a fifth of the library was added after this comparison: most of its magnets, ordered alloys and semimetals, every crystal of over 24 atoms, and those with Pr, Nd or a noble gas.", "properties": {"valence offset": {"bar": "missed, with a mean error in a change of 0.92 eV, against a bar of 0.35 and 1.76 for predicting no change", "least_change_taken_as_resolved": "0.95 eV"}, "conduction offset": {"bar": "missed, with a mean error in a change of 0.70 eV, against a bar of 0.35 and 1.42 for predicting no change", "least_change_taken_as_resolved": "0.95 eV"}}}, "warnings": ["Nothing tests how far the two crystals would react in time, or whether this interface could be grown. Other faces, endings or oxygen contents can give very different values."], "caution": "Some of these results are doubtful; see the notes after them.", "substrate": {"formula": "Ag3PSe4", "space_group": "Pmn2_1", "lattice_lengths_A": [7.972, 7.166, 6.817], "face": "(010)", "cells_in_the_ending": 1, "outer_planes_before_relaxing": "Se₂, Ag₂ at 0.3 Å, PSe at 1.1 Å, Ag at 1.4 Å", "on_the_relaxed_bare_face": "each element's outermost atom lies at a depth of 0.0 Å for Se, 1.1 Å for Ag and 1.2 Å for P", "hse06_gap_eV": 1.33, "r2scan_rvv10_gap_without_spin_orbit_coupling_eV": 0.7, "spin_orbit_coupling_included": true, "bare_ionisation_energy_eV": 5.78, "bare_electron_affinity_eV": 4.45}, "film": {"formula": "TeO2", "space_group": "P4_12_12", "lattice_lengths_A": [4.776, 4.776, 7.6], "face": "(110)", "cells_in_the_ending": 1, "outer_planes_before_relaxing": "O, Te₂ at 0.5 Å, O at 0.8 Å, O₂ at 1.7 Å (the cut goes through a plane of TeO₂, and leaves it partly filled, with O)", "on_the_relaxed_bare_face": "each element's outermost atom lies at a depth of 0.0 Å for O and 0.8 Å for Te", "note": "The lattice lengths are the unstrained crystal's, and the bare levels the strained film's.", "hse06_gap_eV": 4.13, "r2scan_rvv10_gap_without_spin_orbit_coupling_eV": 3.46, "spin_orbit_coupling_included": true, "bare_ionisation_energy_eV": 6.66, "bare_electron_affinity_eV": 2.53}, "fit": "1 cell of TeO₂(110) on 1 of Ag₃PSe₄(010), with [1-10] along [001], in 54.3 Å² and 136 atoms; the film is strained by +4.9% and +0.9% in the plane and −0.9% along its normal", "values": {"valence_offset_eV": -1.11, "conduction_offset_eV": 1.69, "work_of_separation_J_per_m2": 0.37, "shortest_distance_across_A": 2.35, "interface_dipole_eV": -0.23, "alignment": "straddling (type I), with the lower conduction edge in Ag₃PSe₄ and the higher valence edge in Ag₃PSe₄"}, "standard_errors": {}, "definitions": {"valence_offset_eV": "The film's valence edge less the substrate's.", "conduction_offset_eV": "The film's conduction edge less the substrate's.", "work_of_separation_J_per_m2": "The energy to part the interface into two relaxed slabs, with the film still strained.", "shortest_distance_across_A": "The shortest distance between an atom of the substrate and one of the film.", "interface_dipole_eV": "How far joining raises the film's levels against the substrate's, from where a common vacuum level puts them."}, "search": ["the learned potential PET-MAD, with D3's dispersion, relaxed 32 placings of 2 pairs of endings, and has a work of separation of 0.36 J/m² for this one", "Ag₃PSe₄ ends, before relaxing and in one cell of its face, in Se₂, Ag₂ at 0.3 Å, PSe at 1.1 Å, Ag at 1.4 Å", "TeO₂ ends, before relaxing and in one cell of its face, in O, Te₂ at 0.5 Å, O at 0.8 Å, O₂ at 1.7 Å (the cut goes through a plane of TeO₂, and leaves it partly filled, with O)", "TeO₂ is chiral, and the search may have laid it in either hand"], "other_endings": ["in the same DFT with TeO₂ ending in Te₂, O₂ at 0.4 Å, O₂ at 1.3 Å, O₂ at 2.0 Å (the cut goes through a plane of Te₄, and leaves it partly filled, with Te₂), which ranks 0.06 J/m² behind: valence offset −1.20 eV, conduction offset +1.59 eV, dipole −0.70 eV and work of separation 0.27 J/m², with a bare ionisation energy of 6.28 eV for TeO₂ and O–Ag nearest across (its joined cell's furthest atom, of O, moved 1.23 Å; less sure, for a rearranged joined cell and the start of a reaction or of mixing)"], "bonding": "shortest distance across 2.35 Å (O–Ag, the film's atom first); contacts within 1.17 times their covalent radii and 0.7 Å of both atoms' shortest: O–Ag 1.8 per nm² at 2.35 Å", "structure": {"cell_A": [[6.817, 0.0, 0.0], [0.0, 7.972, 0.0], [0.0, 0.0, 64.0]], "symbols": "Se Se Ag Ag Se P Ag Se Se Ag P Se Ag Ag Se Se Se Se Ag Ag Se P Ag Se Se Ag P Se Ag Ag Se Se Se Se Ag Ag Se P Ag Se Se Ag P Se Ag Ag Se Se Se Se Ag Ag Se P Ag Se Se Ag P Se Ag Ag Se Se O Te Te O O O O O O O Te Te Te Te O O O O O O O O Te Te Te Te O O O O O O O O Te Te Te Te O O O O O O O O Te Te Te Te O O O O O O O O Te Te Te Te O O O O O O O Te Te O", "substrate_atoms": 64, "positions_from_the_learned_potential_A": [[3.83, 1.78, 7.36], [3.83, 6.2, 7.36], [6.08, 2.12, 8.51], [6.08, 5.84, 8.49], [0.91, 7.96, 8.35], [3.14, 0.0, 8.51], [3.67, 3.99, 8.87], [0.8, 3.98, 9.39], [4.06, 0.0, 10.56], [6.8, 7.97, 10.84], [6.62, 3.99, 11.38], [4.39, 3.98, 11.4], [3.01, 1.81, 12.13], [3.01, 6.17, 12.13], [0.47, 2.17, 12.46], [0.47, 5.8, 12.46], [3.88, 1.82, 14.67], [3.88, 6.16, 14.67], [6.42, 2.18, 14.99], [6.42, 5.79, 14.99], [0.98, 0.0, 15.74], [3.2, 0.0, 15.79], [3.41, 3.99, 16.11], [0.72, 3.99, 16.49], [4.13, 0.0, 17.8], [6.81, 0.0, 18.18], [6.6, 3.99, 18.5], [4.38, 3.99, 18.55], [3.01, 1.81, 19.3], [3.01, 6.17, 19.3], [0.47, 2.17, 19.62], [0.47, 5.8, 19.62], [3.88, 1.82, 21.83], [3.88, 6.16, 21.83], [6.42, 2.18, 22.16], [6.42, 5.79, 22.16], [0.98, 0.0, 22.91], [3.2, 0.0, 22.95], [3.41, 3.99, 23.28], [0.72, 3.99, 23.65], [4.13, 0.0, 24.97], [6.81, 0.0, 25.34], [6.6, 3.99, 25.67], [4.38, 3.99, 25.71], [3.01, 1.81, 26.46], [3.01, 6.17, 26.46], [0.47, 2.17, 26.79], [0.47, 5.8, 26.79], [3.88, 1.82, 29.0], [3.88, 6.16, 29.0], [6.42, 2.18, 29.33], [6.42, 5.79, 29.33], [0.98, 0.0, 30.09], [3.22, 7.96, 30.09], [3.42, 3.95, 30.57], [0.64, 4.0, 30.92], [4.22, 0.05, 32.06], [0.32, 7.8, 32.61], [6.51, 4.03, 32.94], [4.29, 4.15, 33.05], [2.65, 1.95, 32.82], [2.83, 6.41, 33.57], [0.35, 2.17, 34.0], [0.45, 5.72, 34.22], [0.9, 3.2, 56.64], [6.18, 3.86, 55.98], [1.91, 6.17, 55.87], [0.03, 5.7, 55.61], [2.82, 5.01, 54.74], [1.82, 7.72, 54.86], [5.29, 0.76, 54.14], [6.29, 3.58, 54.07], [3.72, 2.84, 53.26], [0.97, 1.69, 53.07], [5.7, 2.05, 52.94], [2.56, 4.2, 52.72], [2.1, 0.24, 52.78], [5.72, 6.19, 52.54], [0.95, 6.77, 52.35], [3.71, 5.62, 52.19], [6.25, 4.78, 51.38], [5.28, 7.64, 51.4], [1.96, 0.71, 50.7], [2.8, 3.6, 50.72], [0.32, 2.69, 49.78], [4.41, 1.65, 49.81], [2.37, 2.17, 49.56], [6.01, 4.16, 49.37], [5.54, 0.19, 49.37], [2.36, 6.16, 49.17], [4.42, 6.68, 48.96], [0.32, 5.63, 48.94], [2.79, 4.69, 48.04], [1.94, 7.64, 48.06], [5.35, 0.71, 47.34], [6.19, 3.65, 47.33], [3.73, 2.69, 46.43], [1.01, 1.65, 46.46], [5.78, 2.17, 46.22], [2.61, 4.16, 46.02], [2.13, 0.19, 46.03], [5.77, 6.16, 45.82], [1.01, 6.68, 45.61], [3.73, 5.63, 45.59], [6.2, 4.69, 44.7], [5.35, 7.64, 44.71], [1.95, 0.71, 44.0], [2.78, 3.65, 43.98], [0.32, 2.69, 43.09], [4.41, 1.65, 43.11], [2.37, 2.17, 42.87], [6.01, 4.16, 42.67], [5.54, 0.19, 42.68], [2.36, 6.16, 42.47], [4.42, 6.68, 42.26], [0.32, 5.63, 42.24], [2.77, 4.68, 41.36], [1.92, 7.56, 41.28], [5.32, 0.81, 40.66], [6.29, 3.67, 40.66], [3.8, 2.79, 39.68], [1.06, 1.66, 39.83], [5.85, 2.22, 39.51], [2.64, 4.23, 39.27], [2.19, 0.23, 39.29], [5.87, 6.03, 39.1], [0.99, 6.89, 38.67], [3.78, 5.69, 39.03], [6.26, 4.68, 37.95], [5.19, 7.49, 37.91], [2.01, 1.07, 37.27], [2.92, 3.81, 37.2], [4.87, 1.84, 36.69], [3.0, 2.24, 36.2], [5.56, 0.09, 36.12], [3.99, 7.68, 35.25]], "relaxed_positions_A": [[3.83, 1.78, 7.36], [3.83, 6.2, 7.36], [6.08, 2.12, 8.51], [6.08, 5.84, 8.49], [0.91, 7.96, 8.35], [3.14, 0.0, 8.51], [3.67, 3.99, 8.87], [0.8, 3.98, 9.39], [4.06, 0.0, 10.56], [6.8, 7.97, 10.84], [6.62, 3.99, 11.38], [4.39, 3.98, 11.4], [3.01, 1.81, 12.13], [3.01, 6.17, 12.13], [0.47, 2.17, 12.46], [0.47, 5.8, 12.46], [3.88, 1.82, 14.67], [3.88, 6.16, 14.67], [6.42, 2.18, 14.99], [6.42, 5.79, 14.99], [0.98, 0.0, 15.74], [3.2, 0.0, 15.79], [3.41, 3.99, 16.11], [0.72, 3.99, 16.49], [4.13, 0.0, 17.8], [6.81, 0.0, 18.18], [6.6, 3.99, 18.5], [4.38, 3.99, 18.55], [3.01, 1.81, 19.3], [3.01, 6.17, 19.3], [0.47, 2.17, 19.62], [0.47, 5.8, 19.62], [3.88, 1.82, 21.83], [3.88, 6.16, 21.83], [6.42, 2.18, 22.16], [6.42, 5.79, 22.16], [0.98, 0.0, 22.91], [3.2, 0.0, 22.95], [3.41, 3.99, 23.28], [0.72, 3.99, 23.65], [4.13, 0.0, 24.97], [6.81, 0.0, 25.34], [6.6, 3.99, 25.67], [4.38, 3.99, 25.71], [3.01, 1.81, 26.46], [3.01, 6.17, 26.46], [0.47, 2.17, 26.79], [0.47, 5.8, 26.79], [3.88, 1.82, 29.0], [3.88, 6.16, 29.0], [6.42, 2.18, 29.33], [6.42, 5.79, 29.33], [0.98, 0.01, 30.11], [3.22, 7.96, 30.11], [3.44, 3.97, 30.51], [0.68, 4.01, 30.89], [4.21, -0.0, 32.08], [0.33, 7.72, 32.64], [6.55, 3.99, 32.92], [4.32, 4.16, 33.01], [2.73, 2.0, 32.79], [2.85, 6.38, 33.7], [0.38, 2.11, 33.93], [0.45, 5.67, 34.24], [0.88, 3.21, 56.64], [6.16, 3.87, 55.98], [1.89, 6.18, 55.87], [0.01, 5.71, 55.61], [2.8, 5.02, 54.74], [1.81, 7.74, 54.86], [5.27, 0.77, 54.14], [6.27, 3.59, 54.07], [3.7, 2.85, 53.27], [0.95, 1.71, 53.08], [5.68, 2.06, 52.94], [2.54, 4.21, 52.72], [2.09, 0.25, 52.79], [5.7, 6.2, 52.54], [0.93, 6.78, 52.35], [3.69, 5.63, 52.19], [6.24, 4.79, 51.39], [5.27, 7.66, 51.4], [1.94, 0.73, 50.71], [2.78, 3.62, 50.73], [0.3, 2.7, 49.79], [4.4, 1.67, 49.81], [2.35, 2.18, 49.57], [6.0, 4.17, 49.37], [5.52, 0.2, 49.38], [2.34, 6.17, 49.17], [4.4, 6.7, 48.96], [0.3, 5.65, 48.94], [2.78, 4.71, 48.05], [1.92, 7.65, 48.06], [5.34, 0.72, 47.35], [6.17, 3.66, 47.33], [3.71, 2.7, 46.44], [0.99, 1.67, 46.46], [5.76, 2.18, 46.22], [2.59, 4.17, 46.02], [2.11, 0.2, 46.03], [5.75, 6.17, 45.83], [0.99, 6.7, 45.61], [3.71, 5.65, 45.6], [6.18, 4.71, 44.7], [5.33, 7.65, 44.71], [1.93, 0.72, 44.0], [2.77, 3.66, 43.98], [0.3, 2.7, 43.09], [4.4, 1.67, 43.12], [2.35, 2.18, 42.87], [6.0, 4.17, 42.67], [5.52, 0.2, 42.68], [2.34, 6.17, 42.48], [4.4, 6.7, 42.27], [0.3, 5.65, 42.25], [2.75, 4.69, 41.37], [1.91, 7.55, 41.26], [5.32, 0.82, 40.66], [6.28, 3.67, 40.67], [3.79, 2.8, 39.71], [1.05, 1.67, 39.82], [5.84, 2.24, 39.53], [2.64, 4.24, 39.3], [2.17, 0.24, 39.3], [5.85, 6.05, 39.1], [0.96, 6.95, 38.64], [3.78, 5.7, 39.09], [6.23, 4.71, 37.96], [5.15, 7.47, 37.89], [2.04, 1.12, 37.27], [2.98, 3.85, 37.24], [4.88, 1.85, 36.7], [3.02, 2.3, 36.22], [5.58, 0.12, 36.15], [4.05, 7.7, 35.23]], "largest_force_eV_per_A": 0.051}, "notes_on_the_results": {"warnings": ["TeO₂'s bare levels, and so the dipole, are those of its partly filled plane, and may be far from a real surface's. So may the line-up, where the crystals hardly bond."]}, "run_times": ["structure search with the learned potential PET-MAD and D3 (136 atoms): 426 s on 16 vCPUs (AMD EPYC).", "r²SCAN+rVV10 potentials and edges of a bulk crystal in our DFT code, 2 runs (12 to 16 atoms): 5 to 12 s each on 16 vCPUs (AMD EPYC).", "HSE06 band edges of a bulk crystal in our DFT code, 2 runs (12 to 16 atoms): 10 to 16 s each on 16 vCPUs (AMD EPYC).", "r²SCAN+rVV10 relaxation of a slab in our DFT code, 5 runs (64 to 136 atoms): 83 to 984 s each on 16 vCPUs (AMD EPYC, Intel Xeon).", "r²SCAN+rVV10 single point of a slab in our DFT code, 5 runs (64 to 136 atoms): 48 to 442 s each on 16 vCPUs (AMD EPYC, Intel Xeon)."]}